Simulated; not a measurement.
{"reaction": "IrCl(CO)3 + SiCl2 → Ir(SiCl3)(CO)3", "what": "Insertion in the gas: SiCl2 inserts into the Ir–Cl bond.", "about": "One reaction of two uncharged molecules in the gas. The first is a precursor for atomic layer or chemical vapour deposition, a fragment of one or the product of its earlier exchanges, and the other a co-reactant, etchant, by-product or radical that it may meet. Such reactions run where doses overlap, and are only analogues of those on a surface. The reaction was listed by rule, so the same pair may react faster in another way, and its molecules may never have been made. Each is taken as a monomer, though some, such as BH3 and many of Al's, dimerise. Formulas show which atoms are joined, and no multiple bonds.", "method": {"program": "PySCF 2.15.1, in Gaussian basis sets with density fitting. Elements beyond Kr have scalar-relativistic core potentials, and lighter ones no relativity.", "search": "The learned potential OrbMol-v2 searched each molecule's shapes, conformers and spins. It sought the path from random guesses with the bonds half made, and by drawing the free molecules together, and followed each saddle down on both sides. Isomers of one complex are taken to interconvert freely.", "structures": "The lowest few forms of each molecule and the lowest path's saddles were relaxed in ωB97X-D3(BJ), in def2-TZVP with def2-SVP on C and H. So were that path's intermediates, and the reactants' complex and the deepest one where the potential binds them by over 34 kJ/mol, in one whole spin. That functional also gave the harmonic vibrations (by finite differences), the dipoles, the Mayer bond orders and the Hirshfeld charges, whose free atoms are spherical, spin-restricted Hartree–Fock ones.", "energies": "Single points on those structures in def2-TZVPD, with no counterpoise correction. ωB97M-V is the main method, and each molecule has the spin that is lowest in it. Open shells are unrestricted, and so is a singlet saddle, pair's complex or molecule with a partly filled d shell, where ωB97X-D3(BJ) finds that lower. Those states were tested for stability only in that functional, from which the others start. The d⁰ molecules of Cr, Ru and Os were tested too, unless a doubt says otherwise, but are taken as open shells only where all four functionals prefer that by 8 kJ/mol or more, since exact exchange favours it. Other singlet molecules are restricted and untested. r²SCAN has no exact exchange, and usually puts barriers too low. Spin–orbit coupling is left out, but for the levels of free O, OH and halogen atoms, which are from separate first-order PBE0 runs in our DFT code.", "CCSD(T)": "On restricted Hartree–Fock orbitals with a frozen core, in def2-TZVPP, plus MP2's change on going to def2-QZVPP. It isn't extrapolated to a complete basis. Transition metals' outer s and p shells, and the d shells of Ga to Br and In to I, are correlated in these valence bases with no counterpoise correction, which overbinds their saddles and complexes (by up to 26 kJ/mol, or 39%, in a few tests in MP2).", "thermal_terms": "Ideal gases at 1 bar, of rigid rotors with unscaled harmonic vibrations, each in one conformer. The entropy of modes under about 100 cm⁻¹ is damped by Grimme's formula. All the methods share these terms.", "rates": "Transition-state theory from the free reactants over each saddle, with Eckart's tunnelling. That is in series with their meeting, as hard spheres 5 Å across, and with the products' parting, by detailed balance with such a meeting (or for a single product, with its falling apart at kT/h). They're forward rates, in the limit of high pressure, with any complex in a steady state. An error of 10 kJ/mol changes one eightfold at 300 °C. The shared entropies' error can be tenfold too, and isn't in the spread."}, "known_errors": ["Against measurements on small molecules, ωB97M-V missed three of our five marks. Its reaction enthalpies are off by 7 kJ/mol on average (8%) in 27 cases with no transition metal, which passed, and by 20 (24%) in 14 with one, which missed. Its 16 rates of abstraction are off threefold on average, which passed. Its 12 other rates are off twentyfold, and their changes between like cases by 106%, which missed. The worst are its only two of transition metals: Ti(NMe2)4 with NH3 is ten million times too slow, for no known reason, and Fe(CO)4 with H2, which changes spin, 20,000 times too fast. Its 20 activation energies are off by 7 kJ/mol (42%), which missed. In that order CCSD(T), which lacks that Ti case, is off by 6%, 16%, elevenfold, eightfold and 21%. Four more cases have no calculated rate. Nearly all the rates are of silanes and germanes, and none is of Mo, W, Ru, Rh or Ir, nor of an exchange between centres, a silylation, an addition to an oxo or a transfer of O.", "In 47 random cases with a rate, most of them small, a separate search from other random starts gave one over ten times higher in 1 (2%), by 300,000 times, and over ten times lower in 2.", "DFT refines only the potential's lowest saddle for a stage, unless that fails. "], "molecules": {"IrCl(CO)3": {"spin": "singlet", "reacting_bonds": ["Ir–Cl 2.33 Å, order 0.75"], "charges_e": ["Ir -0.00"], "dipole_D": 2.78, "symmetry_number": 2}, "SiCl2": {"spin": "singlet", "dipole_D": 0.89, "symmetry_number": 2}, "Ir(SiCl3)(CO)3": {"spin": "singlet", "reacting_bonds": ["Ir–Si 2.40 Å, order 0.79", "Si–Cl 2.06 Å, order 1.16"], "charges_e": ["Ir -0.09", "Si +0.21"], "dipole_D": 4.03, "symmetry_number": 2}}, "the_parted_bond_in_the_product": "Ir–Cl 3.68 Å, order 0.02", "reaction_enthalpy_at_298_K_kJ_mol": {"ωB97M-V": -210.8, "PW6B95-D3(BJ)": -211.2, "PBE0-D3(BJ)": -226.2, "r²SCAN-D4": -224.3, "CCSD(T)": -215.4, "range": "15.4 kJ/mol, 7% of their mean size", "signs": "agree"}, "of_which_zero_point_kJ_mol": 5.3, "reaction_entropy_at_298_K_J_mol_K": -176.0, "ωB97M-V_reaction_free_energy_at_1_bar_kJ_mol": {"100 °C": -144.4, "200 °C": -125.9, "300 °C": -107.5, "400 °C": -89.2}, "paths": [{"whole_spin": "singlet", "tries": 64, "path": "The lowest found. A lower one may exist.", "stages": [{"no_barrier": "On the potential the free reactants can fall together into the product with no barrier. ωB97X-D3(BJ) single points at 23 places on that approach, from +1 to -254 kJ/mol over those molecules in their lowest spins, show none over 4 kJ/mol, though one between two of them wouldn't show, and that functional and basis tend to bind more than ωB97M-V does."}], "lowest_complexes_found": [{"what": "the reactants' complex", "enthalpy_over_the_free_reactants_at_298_K_kJ_mol": {"ωB97M-V": -87.8, "PW6B95-D3(BJ)": -84.7, "PBE0-D3(BJ)": -103.6, "r²SCAN-D4": -109.2, "range": "24.5 kJ/mol, 25% of their mean size", "signs": "agree"}, "entropy_at_298_K_J_mol_K": -175.9, "parting": ["Ir–Cl 2.43 Å, order 0.61"], "forming": ["Ir–Si 2.20 Å, order 1.18", "Si–Cl 4.24 Å, order 0.07"], "charge_on_the_first_reactants_atoms_e": -0.08}]}], "rates": {"no_saddle": "The methods enter only by the reaction's free energy, so their agreement says nothing of the rate's error.", "°C": [100, 200, 300, 400], "log10_rate_constant_cm3_per_molecule_and_s": {"hard spheres": [-9.6, -9.5, -9.5, -9.5]}, "ωB97M-V_log10_chance_per_collision": [0.0, 0.0, 0.0, 0.0], "ωB97M-V_limited_at_300_°C_by": "the reactants' meeting, so this is only a ceiling, and the need to line up can make the real rate far lower"}, "doubts": ["A single product has to lose its energy in collisions, so at a reactor's low pressure the rate can be far lower, or the product may fall apart in another way."], "run_times": ["search over shapes, conformers and spins, with the learned potential OrbMol-v2, 3 runs (3 to 11 atoms): 10 to 39 s each on 4 vCPUs (AMD EPYC).", "ωB97X-D3(BJ) relaxations and vibrations, and single points in four functionals, in PySCF, 2 runs (8 to 11 atoms): 1,240 to 3,676 s each on 16 vCPUs (Intel Xeon).", "ωB97X-D3(BJ) relaxations and vibrations, and single points in four functionals, in PySCF (3 atoms): 74 s on 4 vCPUs (AMD EPYC).", "search for a reaction's path, with the learned potential OrbMol-v2 (11 atoms): 209 s on 16 vCPUs (AMD EPYC).", "ωB97X-D3(BJ) single points along a path, in PySCF (11 atoms): 731 s on 16 vCPUs (AMD EPYC).", "ωB97X-D3(BJ) relaxation of a complex, its vibrations, and single points in four functionals, in PySCF (11 atoms): 1,524 s on 16 vCPUs (AMD EPYC).", "CCSD(T) in a triple-zeta basis, and MP2 in that and a quadruple-zeta one, in PySCF (8 atoms): 1,254 s on 16 vCPUs (AMD EPYC).", "CCSD(T) in a triple-zeta basis, and MP2 in that and a quadruple-zeta one, in PySCF (3 atoms): 32 s on 4 vCPUs (AMD EPYC).", "CCSD(T) in a triple-zeta basis, and MP2 in that and a quadruple-zeta one, in PySCF (11 atoms): 5,229 s on 32 vCPUs (AMD EPYC)."]}